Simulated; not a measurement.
{"series": "Solutes and the host's own atoms diffusing along the coincidence interface of Al(111) with N-terminated TiN(111)", "what_changes": "the moving element", "about": "These values are gathered from the members' own records, and the series may have further members that aren't given here. A pair of members is compared in the methods that have both. The methods disagree on it if two put it in opposite orders, each by more than any stated margin, and it's otherwise too close to tell if one is within that margin. Signs are counted likewise. A percentage is null where the mean size is within the margin. Agreement between methods doesn't show that they're right.", "quantities": [{"quantity": "activation energy in the easiest direction, in eV", "methods_and_checks": ["r²SCAN forms and saddles in the DFT code, from a learned potential's search, with the other methods as single points on those structures, scaled to their own lattices. They're at 0 K, with one defect in a small periodic cell. Each activation energy counts from the lowest state in its own cell, so an interface that binds the mover can have a higher one than the crystal and still carry more. H, B, C, N and O were made to travel only as interstitials. Guests weren't tried inside the liner or cap. This sort missed its lab check, of activation energies along wires' interfaces. Differences between liners or caps were off by 0.39 eV, or 128% of their measured size. Real liners and caps are often amorphous, and ours are crystals."], "members": [{"member": "Al's own atoms", "note": "This cell has three times the area of our usual one for this interface, in which a defect can join its own image, so other movers' values in that one aren't strictly comparable.", "r²SCAN": 0.95, "PBEsol": 0.94, "RPBE": 0.85}, {"member": "Si", "note": "This cell has three times the area of our usual one for this interface, in which a defect can join its own image, so other movers' values in that one aren't strictly comparable.", "r²SCAN": 1.19, "PBEsol": 1.22, "RPBE": 1.05}, {"member": "Ti", "note": "This cell has three times the area of our usual one for this interface, in which a defect can join its own image, so other movers' values in that one aren't strictly comparable.", "r²SCAN": 2.01, "PBEsol": 1.98, "RPBE": 1.8}, {"member": "Cu", "note": "This cell has three times the area of our usual one for this interface, in which a defect can join its own image, so other movers' values in that one aren't strictly comparable.", "r²SCAN": 1.14, "PBEsol": 1.15, "RPBE": 1.05}], "agreement": {"margin": 0.05, "all methods": {"on_each_member's_sign": {"agree": 4, "disagree": 0}, "on_each_pair's_order": {"agree": 5, "disagree": 0, "too_close_to_tell": 1}}, "PBEsol against r²SCAN": {"on_each_member's_sign": {"agree": 4, "disagree": 0}, "on_each_pair's_order": {"agree": 5, "disagree": 0, "too_close_to_tell": 1}, "mean_difference": 0.0, "mean_absolute_difference_as_percent_of_the_mean_size": 1.5, "mean_absolute_difference_in_changes_between_members_as_percent_of_their_mean_size": 6.2}, "RPBE against r²SCAN": {"on_each_member's_sign": {"agree": 4, "disagree": 0}, "on_each_pair's_order": {"agree": 5, "disagree": 0, "too_close_to_tell": 1}, "mean_difference": -0.135, "mean_absolute_difference_as_percent_of_the_mean_size": 10.2, "mean_absolute_difference_in_changes_between_members_as_percent_of_their_mean_size": 12.4}}}, {"quantity": "activation energy in the easiest direction less the perfect crystal's, in eV", "methods_and_checks": ["r²SCAN forms and saddles in the DFT code, from a learned potential's search, with the other methods as single points on those structures, scaled to their own lattices. They're at 0 K, with one defect in a small periodic cell. Each activation energy counts from the lowest state in its own cell, so an interface that binds the mover can have a higher one than the crystal and still carry more. H, B, C, N and O were made to travel only as interstitials. Guests weren't tried inside the liner or cap. This sort missed its lab check, of activation energies along wires' interfaces. Differences between liners or caps were off by 0.39 eV, or 128% of their measured size. Real liners and caps are often amorphous, and ours are crystals."], "members": [{"member": "Al's own atoms", "note": "This cell has three times the area of our usual one for this interface, in which a defect can join its own image, so other movers' values in that one aren't strictly comparable.", "r²SCAN": -0.57, "PBEsol": -0.45, "RPBE": -0.39}, {"member": "Si", "note": "This cell has three times the area of our usual one for this interface, in which a defect can join its own image, so other movers' values in that one aren't strictly comparable.", "r²SCAN": -0.15, "PBEsol": -0.06, "RPBE": -0.07}, {"member": "Ti", "note": "This cell has three times the area of our usual one for this interface, in which a defect can join its own image, so other movers' values in that one aren't strictly comparable.", "r²SCAN": -0.31, "PBEsol": -0.29, "RPBE": -0.26}, {"member": "Cu", "note": "This cell has three times the area of our usual one for this interface, in which a defect can join its own image, so other movers' values in that one aren't strictly comparable.", "r²SCAN": -0.25, "PBEsol": -0.19, "RPBE": -0.1}], "agreement": {"margin": 0.05, "all methods": {"on_each_member's_sign": {"agree": 4, "disagree": 0}, "on_each_pair's_order": {"agree": 5, "disagree": 0, "too_close_to_tell": 1}}, "PBEsol against r²SCAN": {"on_each_member's_sign": {"agree": 4, "disagree": 0}, "on_each_pair's_order": {"agree": 6, "disagree": 0}, "mean_difference": 0.0725, "mean_absolute_difference_as_percent_of_the_mean_size": 22.7, "mean_absolute_difference_in_changes_between_members_as_percent_of_their_mean_size": 25.0}, "RPBE against r²SCAN": {"on_each_member's_sign": {"agree": 4, "disagree": 0}, "on_each_pair's_order": {"agree": 5, "disagree": 0, "too_close_to_tell": 1}, "mean_difference": 0.115, "mean_absolute_difference_as_percent_of_the_mean_size": 35.9, "mean_absolute_difference_in_changes_between_members_as_percent_of_their_mean_size": 34.8}}}, {"quantity": "segregation energy of the lowest state, in eV (negative where it's bound)", "methods_and_checks": [{"for": ["Si", "Cu"], "about": "r²SCAN forms and saddles in the DFT code, from a learned potential's search, with the other methods as single points on those structures, scaled to their own lattices. They're at 0 K, with one defect in a small periodic cell. Each activation energy counts from the lowest state in its own cell, so an interface that binds the mover can have a higher one than the crystal and still carry more. H, B, C, N and O were made to travel only as interstitials. Guests weren't tried inside the liner or cap. This sort missed its lab check, of activation energies along wires' interfaces. Differences between liners or caps were off by 0.39 eV, or 128% of their measured size. Real liners and caps are often amorphous, and ours are crystals."}, {"for": ["Ti"], "about": "r²SCAN forms and saddles in the DFT code, from a learned potential's search, with the other methods as single points on those structures, scaled to their own lattices. They're at 0 K, with one defect in a small periodic cell. Each activation energy counts from the lowest state in its own cell, so an interface that binds the mover can have a higher one than the crystal and still carry more. H, B, C, N and O were made to travel only as interstitials. Guests weren't tried inside the liner or cap. This sort missed its lab check, of activation energies along wires' interfaces. Differences between liners or caps were off by 0.39 eV, or 128% of their measured size. Real liners and caps are often amorphous, and ours are crystals. The perfect crystal's energy, from which a segregation energy counts, is corrected to a cell of 256 sites, by r²SCAN's change there, in every method. Ti in Al still feels its images in these cells. "}], "members": [{"member": "Si", "note": "This cell has three times the area of our usual one for this interface, in which a defect can join its own image, so other movers' values in that one aren't strictly comparable.", "r²SCAN": -0.29, "PBEsol": -0.19, "RPBE": -0.2}, {"member": "Ti", "note": "This cell has three times the area of our usual one for this interface, in which a defect can join its own image, so other movers' values in that one aren't strictly comparable.", "r²SCAN": -0.16, "PBEsol": -0.1, "RPBE": -0.1}, {"member": "Cu", "note": "This cell has three times the area of our usual one for this interface, in which a defect can join its own image, so other movers' values in that one aren't strictly comparable.", "r²SCAN": -0.22, "PBEsol": -0.19, "RPBE": -0.17}], "agreement": {"margin": 0.05, "all methods": {"on_each_member's_sign": {"agree": 3, "disagree": 0}, "on_each_pair's_order": {"agree": 2, "disagree": 0, "too_close_to_tell": 1}}, "PBEsol against r²SCAN": {"on_each_member's_sign": {"agree": 3, "disagree": 0}, "on_each_pair's_order": {"agree": 2, "disagree": 0, "too_close_to_tell": 1}, "mean_difference": 0.0633, "mean_absolute_difference_as_percent_of_the_mean_size": 28.4, "mean_absolute_difference_in_changes_between_members_as_percent_of_their_mean_size": 53.8}, "RPBE against r²SCAN": {"on_each_member's_sign": {"agree": 3, "disagree": 0}, "on_each_pair's_order": {"agree": 2, "disagree": 0, "too_close_to_tell": 1}, "mean_difference": 0.0667, "mean_absolute_difference_as_percent_of_the_mean_size": 29.9, "mean_absolute_difference_in_changes_between_members_as_percent_of_their_mean_size": 30.8}}}, {"quantity": "activation energy of that mover's dilute flux in the easiest direction less the perfect crystal's, in eV (with the segregation energy counted)", "methods_and_checks": [{"for": ["Si", "Cu"], "about": "r²SCAN forms and saddles in the DFT code, from a learned potential's search, with the other methods as single points on those structures, scaled to their own lattices. They're at 0 K, with one defect in a small periodic cell. Each activation energy counts from the lowest state in its own cell, so an interface that binds the mover can have a higher one than the crystal and still carry more. H, B, C, N and O were made to travel only as interstitials. Guests weren't tried inside the liner or cap. This sort missed its lab check, of activation energies along wires' interfaces. Differences between liners or caps were off by 0.39 eV, or 128% of their measured size. Real liners and caps are often amorphous, and ours are crystals."}, {"for": ["Ti"], "about": "r²SCAN forms and saddles in the DFT code, from a learned potential's search, with the other methods as single points on those structures, scaled to their own lattices. They're at 0 K, with one defect in a small periodic cell. Each activation energy counts from the lowest state in its own cell, so an interface that binds the mover can have a higher one than the crystal and still carry more. H, B, C, N and O were made to travel only as interstitials. Guests weren't tried inside the liner or cap. This sort missed its lab check, of activation energies along wires' interfaces. Differences between liners or caps were off by 0.39 eV, or 128% of their measured size. Real liners and caps are often amorphous, and ours are crystals. The perfect crystal's energy, from which a segregation energy counts, is corrected to a cell of 256 sites, by r²SCAN's change there, in every method. Ti in Al still feels its images in these cells. "}], "members": [{"member": "Si", "note": "This cell has three times the area of our usual one for this interface, in which a defect can join its own image, so other movers' values in that one aren't strictly comparable.", "r²SCAN": -0.44, "PBEsol": -0.25, "RPBE": -0.27}, {"member": "Ti", "note": "This cell has three times the area of our usual one for this interface, in which a defect can join its own image, so other movers' values in that one aren't strictly comparable.", "r²SCAN": -0.48, "PBEsol": -0.39, "RPBE": -0.36}, {"member": "Cu", "note": "This cell has three times the area of our usual one for this interface, in which a defect can join its own image, so other movers' values in that one aren't strictly comparable.", "r²SCAN": -0.47, "PBEsol": -0.38, "RPBE": -0.27}], "agreement": {"margin": 0.05, "all methods": {"on_each_member's_sign": {"agree": 3, "disagree": 0}, "on_each_pair's_order": {"agree": 0, "disagree": 0, "too_close_to_tell": 3}}, "PBEsol against r²SCAN": {"on_each_member's_sign": {"agree": 3, "disagree": 0}, "on_each_pair's_order": {"agree": 0, "disagree": 0, "too_close_to_tell": 3}, "mean_difference": 0.123, "mean_absolute_difference_as_percent_of_the_mean_size": 26.6, "mean_absolute_difference_in_changes_between_members_as_percent_of_their_mean_size": null}, "RPBE against r²SCAN": {"on_each_member's_sign": {"agree": 3, "disagree": 0}, "on_each_pair's_order": {"agree": 0, "disagree": 0, "too_close_to_tell": 3}, "mean_difference": 0.163, "mean_absolute_difference_as_percent_of_the_mean_size": 35.3, "mean_absolute_difference_in_changes_between_members_as_percent_of_their_mean_size": null}}}]}